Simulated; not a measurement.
{"formula": "Ce8TaS17", "space_group": "C2/m", "property": "magnetic ground state among collinear orders", "method": {"name": "r²SCAN", "program": "dft", "known_error": "On compounds of Ce, Yb and the actinides in our tests, it told rightly whether a magnet has a net moment or is an antiferromagnet in 29 of 41, and gave moments to 30 of 43 that have no magnetic order. Its competing phases and elements may have used any of our builds. Put on one zero, their energies agreed within 0.13 meV per atom in nine of ten, but about one magnetic run in fifty ended in another state."}, "notes": ["The moments are spins alone, and a site's is that within a sphere whose radius is about 0.4 of its atom's shortest bond.", "A label such as Ce2 counts that element's sites, in the structure's order.", "The values with spin–orbit coupling rest on a further run, with no atom moved and the spins started along c. All the others leave it out. A small change in Ce's spin doesn't show that the coupling matters little.", "The polarisation is averaged over about 0.1 eV.", "r²SCAN leaves the 4f electron of trivalent Ce at the Fermi level, which can make an insulator a metal. A partly filled 4f shell has several states in r²SCAN, and a calculation can end in one that is up to 0.1 eV per atom above the lowest.", "r²SCAN can give a metal moments that are too large, or that the real one lacks, and can choose the wrong order.", "The moment on Ce is the spin alone, without the orbital moment, which opposes the spin and is usually larger."], "caution": "Some of these results are doubtful; see the notes after them.", "structure": {"cell": {"a": 13.454, "b": 8.638, "c": 10.618, "beta": 100.54}, "sites": [["Ce", "4i", 0.2088, 0, 0.4605], ["Ce", "4i", 0.3212, 0, 0.9764], ["Ce", "8j", 0.0589, 0.2465, 0.7006], ["Ta", "2a", 0, 0, 0], ["S", "2c", 0, 0, 0.5], ["S", "4i", 0.0611, 0, 0.2262], ["S", "4i", 0.208, 0, 0.721], ["S", "4i", 0.3023, 0, 0.2467], ["S", "4i", 0.4813, 0, 0.8317], ["S", "8j", 0.1285, 0.1896, 0.9715], ["S", "8j", 0.128, 0.3007, 0.4658]], "relaxed_in": "r²SCAN", "starting_structure": "a guess, made by putting other elements into another crystal's structure, and relaxing or resizing it with learned potentials"}, "values": {"magnetic_order": "ferromagnetic", "kind_of_order_is_decided_in_this_method": false, "net_moment_μB_per_formula_unit": 3.0, "magnetisation_T": 0.058, "site_moments_μB": {"Ce2": 0.68, "Ce3": 0.53, "S1": -0.06, "S3": -0.04, "S4": -0.03, "S5": -0.06, "S7": -0.03}, "spin_polarisation_at_fermi_level_percent": 100, "whole_band_gap_of_the_insulating_spin_eV": 0.62, "with_spin_orbit": {"sizes_of_spin_moments_μB": {"Ce": {"from": 0.03, "to": 0.66}}, "net_spin_moment_μB_per_formula_unit": 2.9}, "without_it_on_the_same_k_points": {"sizes_of_spin_moments_μB": {"Ce": {"from": 0.03, "to": 0.68}}, "net_spin_moment_μB_per_formula_unit": 3.0}, "list_of_orders": [{"order": "spins opposed in none of the Ce2–Ce3 pairs at 4.14 Å, none of the Ce3–Ce3 pairs at 4.26 Å, none of the Ce2–Ce3 pairs at 4.67 Å, all of the Ce2–Ce2 pairs at 4.74 Å and none of the Ce3–Ce3 pairs at 6.03 Å", "energy_meV_per_magnetic_atom": -7.5}, {"order": "spins opposed in none of the Ce2–Ce3 pairs at 4.14 Å, half of the Ce3–Ce3 pairs at 4.26 Å, none of the Ce2–Ce3 pairs at 4.67 Å, all of the Ce2–Ce2 pairs at 4.74 Å and all of the Ce3–Ce3 pairs at 6.03 Å", "energy_meV_per_magnetic_atom": -2.9}, {"order": "spins opposed in none of the Ce2–Ce3 pairs at 4.14 Å, half of the Ce3–Ce3 pairs at 4.26 Å, none of the Ce2–Ce3 pairs at 4.67 Å, none of the Ce2–Ce2 pairs at 4.74 Å and all of the Ce3–Ce3 pairs at 6.03 Å", "energy_meV_per_magnetic_atom": -2.9}, {"order": "parallel spins", "energy_meV_per_magnetic_atom": 0}]}, "ground_state": {"method": "r²SCAN", "program": "dft", "energy_above_hull_meV_per_atom": 6}, "notes_on_the_results": {"notes": ["By their coarse meshes of k-points, the list's energies can be several meV off.", "The magnetic order is undecided, since the lowest states are too close to rank with confidence. One of them has opposed spins and no net moment, and the values are for another. The pairs that S bridges at over 140° are Ce–S–Ce at 6.03 Å (180°).", "This is the lowest state found from 28 collinear starts. The list's distances and energies, per magnetic atom, are from rougher runs with fewer k-points, on the structure relaxed from parallel spins. With the full k-points, and relaxed only where that promised a gain, the best other state lies within 0.1 meV per magnetic atom of it. The list leaves out further states, from −2.8 up. The atoms that count as magnetic here are 3/4 of the Ce.", "It is a half-metal, with its gap in the minority spin."]}}